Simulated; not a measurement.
{"series": "Wet etching by water, helped by HF, with 3 further water molecules: Si(OH)–NHSiH₃, with OH or NHSiH₃ on the centre", "what_changes": "the number of NHSiH₃ groups on the centre", "about": "These values are gathered from the members' own records, and the series may have further members that aren't given here. A pair of members is compared in the methods that have both. The methods disagree on it if two put it in opposite orders, each by more than any stated margin, and it's otherwise too close to tell if one is within that margin. Signs are counted likewise. A percentage is null where the mean size is within the margin. Agreement between methods doesn't show that they're right.", "quantities": [{"quantity": "the free-energy barrier at 25 °C, in kJ/mol, as the largest rise from the separate reactants, their complex or an intermediate", "methods_and_checks": ["Each cluster is a free molecule, whose name gives the bond that breaks after a dash, or as atoms 1 and 2 of its SMILES, and one step's rate isn't a film's etch rate. The functionals' values are def2-TZVPD single points by PySCF 2.15.1, in SMD water unless another continuum is named, on B3LYP-D4's structures, which a learned potential proposed, and with B3LYP-D4's vibrations. Any CCSD(T) is Psi4 1.11's DLPNO, with MP2's correction to the basis limit and ωB97M-V's solvation. The separate reactants are the cluster alone, and the etchant with its waters, each at 1 mol/L but for water, which is pure. Every method's barrier is along the path whose top is the lowest found by ωB97M-V, though it may start from a minimum beside that path, and every method's highest free energy is on that same path, which needn't be the lowest by the other methods. These calculations missed their check against measurements. ωB97M-V's barriers are 13 kJ/mol (17%) off on average for molecules in water, and order 49 of 53 clearly different pairs rightly, but its differences are about as far off as the measured ones are large. Against films' etch rates it's 27 kJ/mol (30%) off for Si, Ge and their compounds, and 44 (54%) too low for metals' oxides. It orders only 24 of 35 clear pairs of films rightly, and wrongly makes nitride faster than silica in dilute HF, and Ge slower than Si in H₂O₂.", "Water's own path also runs in such a bath, so a barrier above water's doesn't mean that this etchant slows the step."], "members": [{"member": "Si(OH)₃–NHSiH₃", "note": "Associative. Its record lists a doubt.", "ωB97M-V": 49.4, "PBE0-D3(BJ)": 51.9, "r²SCAN-D4": 43.7, "LC-ωPBE-D3(BJ)": 52.6, "ωB97M-V in C-PCM": 49.5}, {"member": "Si(NHSiH₃)₂(OH)–NHSiH₃", "note": "Associative.", "ωB97M-V": 61.4, "PBE0-D3(BJ)": 67.0, "r²SCAN-D4": 60.5, "LC-ωPBE-D3(BJ)": 65.2, "ωB97M-V in C-PCM": 66.3}], "agreement": {"margin": 4.0, "all methods": {"on_each_member's_sign": {"agree": 2, "disagree": 0}, "on_each_pair's_order": {"agree": 1, "disagree": 0}}, "PBE0-D3(BJ) against ωB97M-V": {"on_each_member's_sign": {"agree": 2, "disagree": 0}, "on_each_pair's_order": {"agree": 1, "disagree": 0}, "mean_difference": 4.05, "mean_absolute_difference_as_percent_of_the_mean_size": 7.3, "mean_absolute_difference_in_changes_between_members_as_percent_of_their_mean_size": 25.8}, "r²SCAN-D4 against ωB97M-V": {"on_each_member's_sign": {"agree": 2, "disagree": 0}, "on_each_pair's_order": {"agree": 1, "disagree": 0}, "mean_difference": -3.3, "mean_absolute_difference_as_percent_of_the_mean_size": 6.0, "mean_absolute_difference_in_changes_between_members_as_percent_of_their_mean_size": 40.0}, "LC-ωPBE-D3(BJ) against ωB97M-V": {"on_each_member's_sign": {"agree": 2, "disagree": 0}, "on_each_pair's_order": {"agree": 1, "disagree": 0}, "mean_difference": 3.5, "mean_absolute_difference_as_percent_of_the_mean_size": 6.3, "mean_absolute_difference_in_changes_between_members_as_percent_of_their_mean_size": 5.0}, "ωB97M-V in C-PCM against ωB97M-V": {"on_each_member's_sign": {"agree": 2, "disagree": 0}, "on_each_pair's_order": {"agree": 1, "disagree": 0}, "mean_difference": 2.5, "mean_absolute_difference_as_percent_of_the_mean_size": 4.5, "mean_absolute_difference_in_changes_between_members_as_percent_of_their_mean_size": 40.0}}}, {"quantity": "the path's highest free energy above the separate reactants at 25 °C, in kJ/mol", "methods_and_checks": ["Each cluster is a free molecule, whose name gives the bond that breaks after a dash, or as atoms 1 and 2 of its SMILES, and one step's rate isn't a film's etch rate. The functionals' values are def2-TZVPD single points by PySCF 2.15.1, in SMD water unless another continuum is named, on B3LYP-D4's structures, which a learned potential proposed, and with B3LYP-D4's vibrations. Any CCSD(T) is Psi4 1.11's DLPNO, with MP2's correction to the basis limit and ωB97M-V's solvation. The separate reactants are the cluster alone, and the etchant with its waters, each at 1 mol/L but for water, which is pure. Every method's barrier is along the path whose top is the lowest found by ωB97M-V, though it may start from a minimum beside that path, and every method's highest free energy is on that same path, which needn't be the lowest by the other methods. These calculations missed their check against measurements. ωB97M-V's barriers are 13 kJ/mol (17%) off on average for molecules in water, and order 49 of 53 clearly different pairs rightly, but its differences are about as far off as the measured ones are large. Against films' etch rates it's 27 kJ/mol (30%) off for Si, Ge and their compounds, and 44 (54%) too low for metals' oxides. It orders only 24 of 35 clear pairs of films rightly, and wrongly makes nitride faster than silica in dilute HF, and Ge slower than Si in H₂O₂.", "Water's own path also runs in such a bath, so a barrier above water's doesn't mean that this etchant slows the step."], "members": [{"member": "Si(OH)₃–NHSiH₃", "ωB97M-V": 49.4, "PBE0-D3(BJ)": 51.9, "r²SCAN-D4": 43.7, "LC-ωPBE-D3(BJ)": 52.6, "ωB97M-V in C-PCM": 49.5}, {"member": "Si(NHSiH₃)₂(OH)–NHSiH₃", "ωB97M-V": 61.4, "PBE0-D3(BJ)": 67.0, "r²SCAN-D4": 60.5, "LC-ωPBE-D3(BJ)": 65.2, "ωB97M-V in C-PCM": 66.3}], "agreement": {"margin": 4.0, "all methods": {"on_each_member's_sign": {"agree": 2, "disagree": 0}, "on_each_pair's_order": {"agree": 1, "disagree": 0}}, "PBE0-D3(BJ) against ωB97M-V": {"on_each_member's_sign": {"agree": 2, "disagree": 0}, "on_each_pair's_order": {"agree": 1, "disagree": 0}, "mean_difference": 4.05, "mean_absolute_difference_as_percent_of_the_mean_size": 7.3, "mean_absolute_difference_in_changes_between_members_as_percent_of_their_mean_size": 25.8}, "r²SCAN-D4 against ωB97M-V": {"on_each_member's_sign": {"agree": 2, "disagree": 0}, "on_each_pair's_order": {"agree": 1, "disagree": 0}, "mean_difference": -3.3, "mean_absolute_difference_as_percent_of_the_mean_size": 6.0, "mean_absolute_difference_in_changes_between_members_as_percent_of_their_mean_size": 40.0}, "LC-ωPBE-D3(BJ) against ωB97M-V": {"on_each_member's_sign": {"agree": 2, "disagree": 0}, "on_each_pair's_order": {"agree": 1, "disagree": 0}, "mean_difference": 3.5, "mean_absolute_difference_as_percent_of_the_mean_size": 6.3, "mean_absolute_difference_in_changes_between_members_as_percent_of_their_mean_size": 5.0}, "ωB97M-V in C-PCM against ωB97M-V": {"on_each_member's_sign": {"agree": 2, "disagree": 0}, "on_each_pair's_order": {"agree": 1, "disagree": 0}, "mean_difference": 2.5, "mean_absolute_difference_as_percent_of_the_mean_size": 4.5, "mean_absolute_difference_in_changes_between_members_as_percent_of_their_mean_size": 40.0}}}]}